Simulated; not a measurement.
{"material": "F-43m BN(110) on I-42m Cu₂ZnGeS₄(001)", "family": "junctions of semiconductors and insulators", "design": {"substrate": "Cu2ZnGeS4", "film": "BN F-43m", "fit": 1}, "method": "One abrupt interface between two stoichiometric slabs in vacuum, at 0 K, with the film strained to the substrate. Indices are on the axes of each space group's standard setting. Each crystal was relaxed beforehand in r²SCAN+rVV10 in VASP. The learned potential PET-MAD ranked its faces and endings, and with D3 chose the arrangement, and but for magnetic metals and some other magnets set the film's thinning and inner displacements and each slab's far face, which DFT holds as they are. r²SCAN+rVV10 in our DFT code (PAW, 480 eV, dipole correction) relaxed up to 6 Å on each side of the interface, and the same atoms of each slab alone, for up to three pairs of endings. The values are those of the pair with the highest work of separation less the cost of its two cuts, which is the potential's less what the bare slabs gain in DFT. Band edges are those of the unstrained bulk crystals in HSE06, plus any spin–orbit shift from r²SCAN in VASP, lined up by the atoms' potentials in each slab's middle, and followed to the interface along any field there.", "check_against_measurements": {"summary": "The valence offsets were compared with published measurements on 103 pairs, whatever face was measured, and the conduction offsets on 40, many of them derived from measured gaps. They were 0.91 and 0.93 eV off (root mean square). Half of the valence offsets were within 0.38 eV, but 19 missed by over 1 eV, and the worst by 3.9 eV. Sorted afterwards, those with a face that is said to be made neutral by a partly filled plane, or with a warning of a field, did no better than predicting no change, and those with a gap of over 6 eV were about 1.2 eV off. The work and the dipole are unchecked. About a fifth of the library was added after this comparison: most of its magnets, ordered alloys and semimetals, every crystal of over 24 atoms, and those with Pr, Nd or a noble gas.", "properties": {"valence offset": {"bar": "missed, with a mean error in a change of 0.92 eV, against a bar of 0.35 and 1.76 for predicting no change", "least_change_taken_as_resolved": "0.95 eV"}, "conduction offset": {"bar": "missed, with a mean error in a change of 0.70 eV, against a bar of 0.35 and 1.42 for predicting no change", "least_change_taken_as_resolved": "0.95 eV"}}}, "warnings": ["Nothing tests how far the two crystals would react in time, or whether this interface could be grown. Other faces, endings or oxygen contents can give very different values."], "caution": "Some of these results are doubtful; see the notes after them.", "substrate": {"formula": "Cu2ZnGeS4", "space_group": "I-42m", "lattice_lengths_A": [5.262, 5.262, 10.58], "face": "(001)", "cells_in_the_ending": 1, "outer_planes_before_relaxing": "Cu, S₂ at 1.3 Å, ZnGe at 2.6 Å (the cut goes through a plane of Cu₂, and leaves it partly filled, with Cu)", "on_the_relaxed_bare_face": "each element's outermost atom lies at a depth of 0.0 Å for Cu, 0.3 Å for S, 1.6 Å for Zn and 1.7 Å for Ge", "hse06_gap_eV": 1.66, "r2scan_rvv10_gap_without_spin_orbit_coupling_eV": 0.8, "spin_orbit_coupling_included": true, "bare_ionisation_energy_eV": 5.42, "bare_electron_affinity_eV": 3.75}, "film": {"formula": "BN", "space_group": "F-43m", "lattice_lengths_A": [3.611, 3.611, 3.611], "face": "(110)", "cells_in_the_ending": 1, "outer_planes_before_relaxing": "BN, BN at 1.3 Å, BN at 2.6 Å", "on_the_relaxed_bare_face": "each element's outermost atom lies at a depth of 0.0 Å for N and 0.2 Å for B", "note": "The lattice lengths are the unstrained crystal's, and the bare levels the strained film's.", "hse06_gap_eV": 5.79, "r2scan_rvv10_gap_without_spin_orbit_coupling_eV": 4.96, "spin_orbit_coupling_included": false, "bare_ionisation_energy_eV": 7.92, "bare_electron_affinity_eV": 2.13}, "fit": "6 cells of BN(110) on 2 of Cu₂ZnGeS₄(001), with [001] along [110], in 55.4 Å² and 212 atoms; the film is strained by +3.1% and −2.8% in the plane and −0.4% along its normal", "values": {"valence_offset_eV": -3.32, "conduction_offset_eV": 0.81, "work_of_separation_J_per_m2": 0.55, "shortest_distance_across_A": 2.07, "interface_dipole_eV": -0.81, "alignment": "straddling (type I), with the lower conduction edge in Cu₂ZnGeS₄ and the higher valence edge in Cu₂ZnGeS₄"}, "standard_errors": {}, "definitions": {"valence_offset_eV": "The film's valence edge less the substrate's.", "conduction_offset_eV": "The film's conduction edge less the substrate's.", "work_of_separation_J_per_m2": "The energy to part the interface into two relaxed slabs, with the film still strained.", "shortest_distance_across_A": "The shortest distance between an atom of the substrate and one of the film.", "interface_dipole_eV": "How far joining raises the film's levels against the substrate's, from where a common vacuum level puts them."}, "search": ["the learned potential PET-MAD, with D3's dispersion, relaxed 32 placings, and has a work of separation of 0.70 J/m² for this one", "Cu₂ZnGeS₄ ends, before relaxing and in one cell of its face, in Cu, S₂ at 1.3 Å, ZnGe at 2.6 Å (the cut goes through a plane of Cu₂, and leaves it partly filled, with Cu)", "BN ends, before relaxing and in one cell of its face, in BN, BN at 1.3 Å, BN at 2.6 Å"], "other_endings": [], "bonding": "shortest distance across 2.07 Å (N–Cu, the film's atom first); contacts within 1.17 times their covalent radii and 0.7 Å of both atoms' shortest: N–Cu 5.4 per nm² at 2.07–2.35 Å, B–Cu 1.8 per nm² at 2.24 Å", "structure": {"cell_A": [[5.262, 5.262, 0.0], [-5.262, 5.262, 0.0], [0.0, 0.0, 53.76]], "symbols": "Cu S S Zn Ge S S Cu Cu S S Zn Ge S S Cu Cu S S Zn Ge S S Cu Cu S S Zn Ge S S Cu Cu S S Zn Ge S S Cu Cu S S Zn Ge S S Cu Cu S S Zn Ge S S Cu Cu S S Zn Ge S S Cu Cu S S Zn Ge S S Cu Cu S S Zn Ge S S Cu B N B N B N B N B N B N B N B N B N B N B N B N B N B N B N B N B N B N B N B N B N B N B N B N B N B N B N B N B N B N B N B N B N B N B N B N B N B N B N B N B N B N B N B N B N B N B N B N B N B N B N B N B N B N B N B N B N B N B N B N B N B N B N B N B N B N", "substrate_atoms": 80, "positions_from_the_learned_potential_A": [[-2.64, 5.27, 7.07], [1.22, 1.54, 7.33], [-1.23, 9.0, 7.33], [-0.0, 0.0, 8.66], [2.63, 2.63, 8.7], [1.36, 3.93, 10.06], [-1.36, 6.61, 10.06], [0.0, 2.63, 11.33], [-2.63, 5.27, 11.36], [3.99, 3.99, 12.65], [1.28, 1.28, 12.65], [2.63, 2.63, 14.0], [0.0, 0.0, 14.0], [-1.28, 6.54, 15.34], [1.28, 3.99, 15.34], [-2.63, 5.26, 16.64], [0.0, 2.63, 16.64], [1.36, 1.36, 17.94], [3.91, 3.91, 17.94], [0.0, 0.0, 19.29], [2.63, 2.63, 19.29], [1.36, 3.91, 20.63], [-1.36, 6.62, 20.63], [0.0, 2.63, 21.93], [-2.63, 5.26, 21.93], [3.99, 3.99, 23.23], [1.28, 1.28, 23.23], [2.63, 2.63, 24.58], [0.0, 0.0, 24.58], [-1.28, 6.54, 25.92], [1.28, 3.99, 25.92], [-2.63, 5.26, 27.22], [0.0, 2.63, 27.25], [-3.9, 6.6, 28.52], [-1.35, 9.16, 28.53], [0.0, 10.51, 29.9], [-2.62, 7.87, 29.9], [1.33, 3.82, 31.21], [-1.29, 6.65, 31.24], [2.73, 5.33, 32.07], [2.62, 5.27, 7.07], [1.22, 6.8, 7.33], [-1.23, 3.74, 7.33], [-0.0, 5.27, 8.66], [-2.63, 2.63, 8.7], [-3.9, 3.93, 10.06], [3.9, 6.61, 10.06], [0.0, 7.89, 11.33], [2.63, 5.27, 11.36], [-1.28, 3.99, 12.65], [1.28, 6.54, 12.65], [-2.63, 2.63, 14.0], [0.0, 5.26, 14.0], [-1.28, 1.28, 15.34], [-3.99, 3.99, 15.34], [2.63, 5.26, 16.64], [0.0, 7.89, 16.64], [1.36, 6.62, 17.94], [-1.36, 3.91, 17.94], [0.0, 5.26, 19.29], [-2.63, 2.63, 19.29], [-3.91, 3.91, 20.63], [-1.36, 1.36, 20.63], [0.0, 7.89, 21.93], [2.63, 5.26, 21.93], [-1.28, 3.99, 23.23], [1.28, 6.54, 23.23], [-2.63, 2.63, 24.58], [0.0, 5.26, 24.58], [-1.28, 1.28, 25.92], [-3.99, 3.99, 25.92], [2.64, 5.25, 27.24], [0.01, 7.89, 27.24], [1.36, 6.6, 28.52], [-1.36, 3.92, 28.52], [0.01, 5.25, 29.91], [-2.64, 2.65, 29.88], [1.25, 9.04, 31.22], [-1.24, 1.51, 31.18], [-2.68, 5.25, 32.22], [0.27, 1.04, 46.47], [-3.64, 5.91, 46.69], [-2.93, 6.61, 45.49], [2.09, 2.86, 45.48], [2.77, 3.54, 44.15], [-3.59, 5.95, 44.17], [-2.94, 6.61, 42.91], [2.11, 2.88, 42.91], [0.13, 0.91, 41.64], [-3.6, 5.95, 41.64], [-2.94, 6.61, 40.37], [2.11, 2.88, 40.37], [2.76, 3.54, 39.09], [-3.6, 5.95, 39.09], [-2.94, 6.61, 37.82], [2.11, 2.88, 37.82], [2.77, 3.54, 36.59], [-3.6, 5.95, 36.56], [-2.94, 6.61, 35.26], [2.08, 2.86, 35.25], [2.88, 3.65, 34.27], [-3.65, 5.9, 34.03], [2.9, 3.67, 46.47], [-1.01, 8.54, 46.69], [-0.3, 9.25, 45.49], [4.72, 5.5, 45.48], [0.13, 0.91, 44.15], [-0.96, 8.58, 44.17], [-0.31, 9.24, 42.91], [4.74, 5.51, 42.91], [2.76, 3.54, 41.64], [-0.96, 8.58, 41.64], [-0.31, 9.24, 40.37], [4.74, 5.51, 40.37], [0.13, 0.91, 39.09], [-0.96, 8.58, 39.09], [-0.31, 9.24, 37.82], [4.74, 5.51, 37.82], [0.13, 0.91, 36.59], [-0.97, 8.58, 36.56], [-0.32, 9.23, 35.25], [4.71, 5.49, 35.25], [0.25, 1.04, 34.26], [-1.02, 8.54, 34.04], [-3.24, 4.55, 46.47], [-1.88, 4.16, 46.69], [-1.18, 4.86, 45.49], [-1.42, 6.37, 45.48], [-0.74, 7.05, 44.15], [-1.84, 4.2, 44.17], [-1.18, 4.86, 42.91], [-1.4, 6.39, 42.91], [-3.38, 4.42, 41.64], [-1.84, 4.2, 41.64], [-1.18, 4.86, 40.37], [-1.4, 6.39, 40.37], [-0.75, 7.05, 39.09], [-1.84, 4.2, 39.09], [-1.18, 4.86, 37.82], [-1.4, 6.39, 37.82], [-0.74, 7.05, 36.58], [-1.85, 4.2, 36.56], [-1.19, 4.86, 35.26], [-1.43, 6.37, 35.24], [-0.63, 7.17, 34.24], [-1.9, 4.15, 34.03], [-0.61, 7.18, 46.47], [0.75, 6.79, 46.69], [1.45, 7.49, 45.49], [1.21, 9.0, 45.48], [-3.37, 4.42, 44.15], [0.79, 6.83, 44.17], [1.45, 7.49, 42.91], [1.23, 9.02, 42.91], [-0.75, 7.05, 41.64], [0.79, 6.83, 41.64], [1.45, 7.49, 40.37], [1.23, 9.02, 40.37], [-3.38, 4.42, 39.09], [0.79, 6.83, 39.09], [1.45, 7.49, 37.82], [1.23, 9.02, 37.82], [-3.38, 4.42, 36.58], [0.79, 6.83, 36.56], [1.44, 7.48, 35.25], [1.19, 8.99, 35.25], [-3.28, 4.51, 34.26], [0.73, 6.78, 34.03], [-1.49, 2.8, 46.47], [-0.13, 2.4, 46.69], [0.57, 3.11, 45.49], [0.33, 4.62, 45.48], [1.01, 5.3, 44.15], [-0.09, 2.44, 44.17], [0.57, 3.1, 42.91], [0.35, 4.64, 42.91], [-1.62, 2.66, 41.64], [-0.09, 2.44, 41.64], [0.57, 3.1, 40.37], [0.35, 4.64, 40.37], [1.01, 5.29, 39.09], [-0.09, 2.44, 39.09], [0.57, 3.1, 37.82], [0.35, 4.64, 37.82], [1.01, 5.3, 36.59], [-0.09, 2.44, 36.56], [0.56, 3.1, 35.26], [0.32, 4.61, 35.26], [1.11, 5.42, 34.27], [-0.13, 2.4, 34.05], [1.14, 5.43, 46.47], [2.5, 5.03, 46.69], [3.2, 5.74, 45.49], [2.96, 7.25, 45.48], [-1.62, 2.67, 44.15], [2.54, 5.08, 44.17], [3.2, 5.73, 42.91], [2.98, 7.27, 42.91], [1.01, 5.29, 41.64], [2.54, 5.08, 41.64], [3.2, 5.73, 40.37], [2.98, 7.27, 40.37], [-1.62, 2.66, 39.09], [2.54, 5.08, 39.09], [3.2, 5.73, 37.82], [2.98, 7.27, 37.82], [-1.62, 2.67, 36.58], [2.54, 5.08, 36.56], [3.2, 5.74, 35.27], [2.96, 7.25, 35.24], [-1.49, 2.78, 34.26], [2.48, 5.02, 34.04]], "relaxed_positions_A": [[-2.64, 5.27, 7.07], [1.22, 1.54, 7.33], [-1.23, 9.0, 7.33], [-0.0, 0.0, 8.66], [2.63, 2.63, 8.7], [1.36, 3.93, 10.06], [-1.36, 6.61, 10.06], [0.0, 2.63, 11.33], [-2.63, 5.27, 11.36], [3.99, 3.99, 12.65], [1.28, 1.28, 12.65], [2.63, 2.63, 14.0], [0.0, 0.0, 14.0], [-1.28, 6.54, 15.34], [1.28, 3.99, 15.34], [-2.63, 5.26, 16.64], [0.0, 2.63, 16.64], [1.36, 1.36, 17.94], [3.91, 3.91, 17.94], [0.0, 0.0, 19.29], [2.63, 2.63, 19.29], [1.36, 3.91, 20.63], [-1.36, 6.62, 20.63], [0.0, 2.63, 21.93], [-2.63, 5.26, 21.93], [3.99, 3.99, 23.23], [1.28, 1.28, 23.23], [2.63, 2.63, 24.58], [0.0, 0.0, 24.58], [-1.28, 6.54, 25.92], [1.28, 3.99, 25.92], [-2.64, 5.27, 27.21], [-0.0, 2.63, 27.24], [-3.91, 6.61, 28.52], [-1.36, 9.17, 28.53], [-0.01, 10.53, 29.9], [-2.62, 7.88, 29.88], [1.29, 3.78, 31.22], [-1.3, 6.66, 31.25], [2.68, 5.29, 32.0], [2.62, 5.27, 7.07], [1.22, 6.8, 7.33], [-1.23, 3.74, 7.33], [-0.0, 5.27, 8.66], [-2.63, 2.63, 8.7], [-3.9, 3.93, 10.06], [3.9, 6.61, 10.06], [0.0, 7.89, 11.33], [2.63, 5.27, 11.36], [-1.28, 3.99, 12.65], [1.28, 6.54, 12.65], [-2.63, 2.63, 14.0], [0.0, 5.26, 14.0], [-1.28, 1.28, 15.34], [-3.99, 3.99, 15.34], [2.63, 5.26, 16.64], [0.0, 7.89, 16.64], [1.36, 6.62, 17.94], [-1.36, 3.91, 17.94], [0.0, 5.26, 19.29], [-2.63, 2.63, 19.29], [-3.91, 3.91, 20.63], [-1.36, 1.36, 20.63], [0.0, 7.89, 21.93], [2.63, 5.26, 21.93], [-1.28, 3.99, 23.23], [1.28, 6.54, 23.23], [-2.63, 2.63, 24.58], [0.0, 5.26, 24.58], [-1.28, 1.28, 25.92], [-3.99, 3.99, 25.92], [2.64, 5.26, 27.23], [-0.0, 7.89, 27.23], [1.35, 6.6, 28.52], [-1.37, 3.93, 28.51], [0.01, 5.24, 29.9], [-2.66, 2.65, 29.85], [1.21, 9.02, 31.22], [-1.26, 1.53, 31.21], [-2.75, 5.25, 32.13], [0.28, 1.05, 46.45], [-3.62, 5.92, 46.68], [-2.92, 6.62, 45.48], [2.1, 2.88, 45.46], [2.78, 3.55, 44.13], [-3.58, 5.96, 44.15], [-2.92, 6.62, 42.89], [2.12, 2.89, 42.89], [0.15, 0.92, 41.62], [-3.58, 5.96, 41.62], [-2.92, 6.62, 40.35], [2.12, 2.89, 40.35], [2.78, 3.55, 39.08], [-3.58, 5.96, 39.08], [-2.92, 6.62, 37.81], [2.12, 2.89, 37.81], [2.79, 3.56, 36.56], [-3.57, 5.97, 36.53], [-2.9, 6.64, 35.21], [2.11, 2.88, 35.24], [2.9, 3.67, 34.24], [-3.62, 5.93, 34.03], [2.91, 3.68, 46.45], [-0.99, 8.55, 46.68], [-0.29, 9.26, 45.48], [4.73, 5.51, 45.46], [0.15, 0.92, 44.13], [-0.95, 8.59, 44.15], [-0.29, 9.25, 42.89], [4.75, 5.52, 42.89], [2.78, 3.55, 41.62], [-0.95, 8.59, 41.62], [-0.29, 9.25, 40.35], [4.75, 5.52, 40.35], [0.15, 0.92, 39.08], [-0.95, 8.59, 39.08], [-0.29, 9.25, 37.81], [4.75, 5.52, 37.81], [0.16, 0.93, 36.56], [-0.94, 8.6, 36.54], [-0.28, 9.26, 35.21], [4.74, 5.52, 35.23], [0.27, 1.06, 34.22], [-0.99, 8.57, 34.03], [-3.23, 4.56, 46.45], [-1.87, 4.17, 46.68], [-1.17, 4.87, 45.48], [-1.41, 6.38, 45.46], [-0.73, 7.06, 44.13], [-1.83, 4.21, 44.15], [-1.17, 4.87, 42.89], [-1.39, 6.4, 42.89], [-3.36, 4.43, 41.62], [-1.83, 4.21, 41.62], [-1.17, 4.87, 40.35], [-1.39, 6.4, 40.35], [-0.73, 7.06, 39.08], [-1.83, 4.21, 39.08], [-1.17, 4.87, 37.81], [-1.39, 6.4, 37.81], [-0.72, 7.07, 36.55], [-1.83, 4.21, 36.54], [-1.16, 4.88, 35.21], [-1.4, 6.39, 35.23], [-0.61, 7.19, 34.18], [-1.86, 4.17, 34.02], [-0.6, 7.19, 46.45], [0.76, 6.8, 46.68], [1.47, 7.5, 45.48], [1.23, 9.01, 45.46], [-3.36, 4.43, 44.13], [0.81, 6.84, 44.15], [1.46, 7.5, 42.89], [1.24, 9.03, 42.89], [-0.73, 7.06, 41.62], [0.8, 6.84, 41.62], [1.46, 7.5, 40.35], [1.24, 9.03, 40.35], [-3.36, 4.43, 39.08], [0.8, 6.84, 39.08], [1.46, 7.5, 37.81], [1.24, 9.03, 37.81], [-3.36, 4.44, 36.55], [0.81, 6.84, 36.54], [1.47, 7.5, 35.2], [1.23, 9.02, 35.23], [-3.26, 4.53, 34.18], [0.76, 6.79, 34.02], [-1.47, 2.81, 46.45], [-0.12, 2.41, 46.68], [0.59, 3.12, 45.48], [0.35, 4.63, 45.46], [1.03, 5.31, 44.13], [-0.07, 2.46, 44.15], [0.58, 3.11, 42.89], [0.37, 4.65, 42.89], [-1.61, 2.67, 41.62], [-0.07, 2.46, 41.62], [0.58, 3.11, 40.35], [0.37, 4.65, 40.35], [1.02, 5.3, 39.08], [-0.07, 2.46, 39.08], [0.58, 3.11, 37.81], [0.37, 4.65, 37.81], [1.03, 5.32, 36.56], [-0.07, 2.46, 36.55], [0.59, 3.12, 35.22], [0.35, 4.64, 35.24], [1.13, 5.43, 34.24], [-0.1, 2.42, 34.05], [1.16, 5.44, 46.45], [2.52, 5.04, 46.68], [3.22, 5.75, 45.48], [2.98, 7.26, 45.46], [-1.6, 2.68, 44.13], [2.56, 5.09, 44.15], [3.22, 5.74, 42.89], [3.0, 7.28, 42.89], [1.02, 5.3, 41.62], [2.56, 5.09, 41.62], [3.22, 5.74, 40.35], [3.0, 7.28, 40.35], [-1.61, 2.67, 39.08], [2.56, 5.09, 39.08], [3.22, 5.74, 37.81], [3.0, 7.28, 37.81], [-1.6, 2.68, 36.55], [2.56, 5.09, 36.54], [3.23, 5.76, 35.23], [2.99, 7.27, 35.23], [-1.47, 2.8, 34.2], [2.52, 5.05, 34.05]], "largest_force_eV_per_A": 0.247}, "notes_on_the_results": {"known_limit": "Our DFT code often warns that a k-mesh, which is shifted off Γ, lacks the crystal's symmetry. For 107 bulk crystals with that warning, the HSE06 gaps were within 0.1 eV of VASP's. Its effect on the slabs is untested. ", "warnings": ["Cu₂ZnGeS₄'s bare levels, and so the dipole, are those of its partly filled plane, and may be far from a real surface's. So may the line-up, where the crystals hardly bond."]}, "run_times": ["structure search with the learned potential PET-MAD and D3 (212 atoms): 831 s on 16 vCPUs (AMD EPYC).", "r²SCAN+rVV10 potentials and edges of a bulk crystal in our DFT code, 2 runs (2 to 8 atoms): 5 to 7 s each on 16 vCPUs (AMD EPYC).", "HSE06 band edges of a bulk crystal in our DFT code, 2 runs (2 to 8 atoms): 6 to 18 s each on 16 vCPUs (AMD EPYC).", "r²SCAN+rVV10 relaxation of a slab in our DFT code, 3 runs (80 to 212 atoms): 89 to 1,327 s each on 16 vCPUs (AMD EPYC, Intel Xeon).", "r²SCAN+rVV10 single point of a slab in our DFT code, 3 runs (80 to 212 atoms): 129 to 512 s each on 16 vCPUs (Intel Xeon)."]}